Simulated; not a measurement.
{"series": "Core-level shifts of the host's atoms around a guest on a site of Zn in zinc-blende ZnSe", "what_changes": "the guest and the charge, and with them at times the shape or the kind of site", "about": "These values are gathered from the members' own records, and the series may have further members that aren't given here. A pair of members is compared in the methods that have both. The methods disagree on it if two put it in opposite orders, each by more than any stated margin, and it's otherwise too close to tell if one is within that margin. Signs are counted likewise. A percentage is null where the mean size is within the margin. Agreement between methods doesn't show that they're right.", "quantities": [{"quantity": "the Se 3d shift of any Se that is bonded to H, or else of the defect's own Se, or else of the one whose bonds it changes most, or if our count of bonds finds none, of the one within 5.5 Å that has the largest initial-state shift, against its own site in the perfect crystal (or, if it's on none, the mean of the sites), in eV", "methods_and_checks": ["Each is a ΔSCF shift in VASP, with a whole core hole, on r²SCAN's structure in a cell of 216 sites, and is positive for a higher binding energy. A small v is a vacancy. This method missed its lab check: r²SCAN's shifts of hosts' atoms were a mean 56% off those measured for the same bonds at surfaces, at interfaces and in films, mostly too large at charged defects and too small at neutral ones, and its shifts of guests were 89% off. That of Si–H in silicon had the wrong sign, and no metal's line was checked."]}, {"quantity": "the Zn 2p shift of the defect's own Zn, or else of the one whose bonds it changes most, or if our count of bonds finds none, of the one within 5.5 Å that has the largest initial-state shift, against its own site in the perfect crystal (or, if it's on none, the mean of the sites), in eV", "methods_and_checks": ["Each is a ΔSCF shift in VASP, with a whole core hole, on r²SCAN's structure in a cell of 216 sites, and is positive for a higher binding energy. A small v is a vacancy. This method missed its lab check: r²SCAN's shifts of hosts' atoms were a mean 56% off those measured for the same bonds at surfaces, at interfaces and in films, mostly too large at charged defects and too small at neutral ones, and its shifts of guests were 89% off. That of Si–H in silicon had the wrong sign, and no metal's line was checked."], "members": [{"member": "Ag_Zn(-1)", "note": "The Zn is on or near a site of its own, 4.0 Å from the nearest part of the defect, and has 4 Se at 2.40 to 2.47 Å. It was chosen for its initial-state shift.", "r²SCAN": -0.41, "HSE06": -0.42, "PBEsol": -0.39}, {"member": "Al_Zn(+1)", "note": "The Zn is on or near a site of its own, 4.0 Å from the nearest part of the defect, and has 4 Se at 2.44 to 2.51 Å. It was chosen for its initial-state shift.", "r²SCAN": 0.4, "HSE06": 0.41, "PBEsol": 0.37}, {"member": "Au_Zn(-1)", "note": "The Zn is on or near a site of its own, 4.0 Å from the nearest part of the defect, and has 4 Se at 2.41 to 2.47 Å. It was chosen for its initial-state shift.", "r²SCAN": -0.42, "HSE06": -0.43, "PBEsol": -0.4}, {"member": "Cu_Zn(-1)", "note": "The Zn is on or near a site of its own, 4.0 Å from the nearest part of the defect, and has 4 Se at 2.42 to 2.47 Å. It was chosen for its initial-state shift.", "r²SCAN": -0.41, "HSE06": -0.41, "PBEsol": -0.38}, {"member": "Ge_Zn(+2)", "note": "The Zn is on or near a site of its own, 4.1 Å from the nearest part of the defect, and has 4 Se at 2.42 to 2.57 Å. It was chosen for its initial-state shift.", "r²SCAN": 0.75, "HSE06": 0.77, "PBEsol": 0.7}, {"member": "Ge_Zn(0)", "note": "The Zn is on or near a site of its own, 4.1 Å from the nearest part of the defect, and has 4 Se at 2.44 to 2.45 Å. It was chosen for its initial-state shift.", "r²SCAN": -0.02, "HSE06": -0.02, "PBEsol": -0.01}, {"member": "In_Zn(+1)", "note": "The Zn is on or near a site of its own, 4.1 Å from the nearest part of the defect, and has 4 Se at 2.44 to 2.49 Å. It was chosen for its initial-state shift.", "r²SCAN": 0.37, "HSE06": 0.38, "PBEsol": 0.35}, {"member": "Li_Zn(-1)", "note": "The Zn is on or near a site of its own, 4.0 Å from the nearest part of the defect, and has 4 Se at 2.41 to 2.47 Å. It was chosen for its initial-state shift.", "r²SCAN": -0.38, "HSE06": -0.39, "PBEsol": -0.36}, {"member": "Pb_Zn(+2)", "note": "The Zn is on or near a site of its own, 4.1 Å from the nearest part of the defect, and has 4 Se at 2.42 to 2.53 Å. It was chosen for its initial-state shift.", "r²SCAN": 0.71, "HSE06": 0.74, "PBEsol": 0.67}, {"member": "Pb_Zn(0)", "note": "The Zn is on or near a site of its own, 4.1 Å from the nearest part of the defect, and has 4 Se at 2.43 to 2.46 Å. It was chosen for its initial-state shift.", "r²SCAN": -0.01, "HSE06": -0.01, "PBEsol": -0.01}, {"member": "Sc_Zn(+1)", "note": "The Zn is on or near a site of its own, 4.1 Å from the nearest part of the defect, and has 4 Se at 2.43 to 2.50 Å. It was chosen for its initial-state shift.", "r²SCAN": 0.38, "HSE06": 0.4, "PBEsol": 0.36}, {"member": "Sn_Zn(+2)", "note": "The Zn is on or near a site of its own, 4.1 Å from the nearest part of the defect, and has 4 Se at 2.42 to 2.55 Å. It was chosen for its initial-state shift.", "r²SCAN": 0.74, "HSE06": 0.76, "PBEsol": 0.69}, {"member": "Sn_Zn(0)", "note": "The Zn is on or near a site of its own, 4.1 Å from the nearest part of the defect, and has 4 Se at 2.44 to 2.46 Å. It was chosen for its initial-state shift.", "r²SCAN": 0.0, "HSE06": 0.0, "PBEsol": 0.01}, {"member": "Ti_Zn(+2)", "note": "The Zn is on or near a site of its own, 4.1 Å from the nearest part of the defect, and has 4 Se at 2.42 to 2.58 Å. It was chosen for its initial-state shift.", "r²SCAN": 0.73, "HSE06": 0.76, "PBEsol": 0.68}], "agreement": {"margin": 0.1, "all methods": {"on_each_member's_sign": {"agree": 11, "disagree": 0, "too_close_to_tell": 3}, "on_each_pair's_order": {"agree": 73, "disagree": 0, "too_close_to_tell": 18}}, "HSE06 against r²SCAN": {"on_each_member's_sign": {"agree": 11, "disagree": 0, "too_close_to_tell": 3}, "on_each_pair's_order": {"agree": 73, "disagree": 0, "too_close_to_tell": 18}, "mean_difference": 0.00786, "mean_absolute_difference_as_percent_of_the_mean_size": 3.0, "mean_absolute_difference_in_changes_between_members_as_percent_of_their_mean_size": 3.1}, "PBEsol against r²SCAN": {"on_each_member's_sign": {"agree": 11, "disagree": 0, "too_close_to_tell": 3}, "on_each_pair's_order": {"agree": 73, "disagree": 0, "too_close_to_tell": 18}, "mean_difference": -0.0107, "mean_absolute_difference_as_percent_of_the_mean_size": 6.5, "mean_absolute_difference_in_changes_between_members_as_percent_of_their_mean_size": 6.4}}}]}